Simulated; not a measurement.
{"reaction": "MoBr4 + SiH2Cl2 → MoH(SiHCl2)Br4", "what": "Oxidative addition in the gas: the metal inserts into the Si–H bond of SiH2Cl2.", "about": "One reaction of two uncharged molecules in the gas. The first is a precursor for atomic layer or chemical vapour deposition, a fragment of one or the product of its earlier exchanges, and the other a co-reactant, etchant, by-product or radical that it may meet. Such reactions run where doses overlap, and are only analogues of those on a surface. The reaction was listed by rule, so the same pair may react faster in another way, and its molecules may never have been made. Each is taken as a monomer, though some, such as BH3 and many of Al's, dimerise. Formulas show which atoms are joined, and no multiple bonds.", "method": {"program": "PySCF 2.15.1, in Gaussian basis sets with density fitting. Elements beyond Kr have scalar-relativistic core potentials, and lighter ones no relativity.", "search": "The learned potential OrbMol-v2 searched each molecule's shapes, conformers and spins. It sought the path from random guesses with the bonds half made, and by drawing the free molecules together, and followed each saddle down on both sides. Isomers of one complex are taken to interconvert freely.", "structures": "The lowest few forms of each molecule and the lowest path's saddles were relaxed in ωB97X-D3(BJ), in def2-TZVP with def2-SVP on C and H. So were that path's intermediates, and the reactants' complex and the deepest one where the potential binds them by over 34 kJ/mol, in one whole spin. That functional also gave the harmonic vibrations (by finite differences), the dipoles, the Mayer bond orders and the Hirshfeld charges, whose free atoms are spherical, spin-restricted Hartree–Fock ones."}, "no_result": "No minimum was found in which MoH(SiHCl2)Br4 stays as it's written. In ωB97X-D3(BJ) the lowest of its 2 starts relaxed to a form in which a new Br–Si bond has formed. So no path was sought.", "run_times": ["search over shapes, conformers and spins, with the learned potential OrbMol-v2, 3 runs (5 to 10 atoms): 13 to 52 s each on 4 vCPUs (AMD EPYC, Intel Xeon).", "ωB97X-D3(BJ) relaxations and vibrations, and single points in four functionals, in PySCF, 2 runs (5 to 10 atoms): 2,370 to 6,673 s each on 16 vCPUs (AMD EPYC, Intel Xeon).", "ωB97X-D3(BJ) relaxations and vibrations, and single points in four functionals, in PySCF (5 atoms): 66 s on 4 vCPUs (AMD EPYC)."]}